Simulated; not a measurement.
{"formula": "La2MnGe3", "space_group": "Pmm2", "property": "magnetic ground state among collinear orders", "method": {"name": "r²SCAN", "program": "dft", "known_error": "On metals of V to Ni other than oxides and halides in our tests, it told rightly whether a magnet has a net moment or is an antiferromagnet in 82 of 96, made strong magnets' net moments 14% too large on average, and gave moments to 13 of 22 that have no magnetic order. Its competing phases and elements may have used any of our builds. Put on one zero, their energies agreed within 0.13 meV per atom in nine of ten, but about one magnetic run in fifty ended in another state."}, "notes": ["The moments are spins alone, and a site's is that within a sphere whose radius is about 0.4 of its atom's shortest bond.", "A label such as La2 counts that element's sites, in the structure's order.", "The polarisation is averaged over about 0.1 eV.", "Moments that are too large can reverse the polarisation's sign, as they do in iron.", "In our tests r²SCAN made most magnetic metals' net moments too large, a few by over half. A weak moment can be several times too large, and even a large one may not be real."], "caution": "Some of these results are doubtful; see the notes after them.", "structure": {"cell": {"a": 4.38, "b": 4.387, "c": 7.408}, "sites": [["La", "1a", 0, 0, 0], ["La", "1b", 0, 0.5, 0.5151], ["Mn", "1c", 0.5, 0, 0.3362], ["Ge", "1c", 0.5, 0, 0.6694], ["Ge", "1d", 0.5, 0.5, 0.1826], ["Ge", "1d", 0.5, 0.5, 0.8435]], "relaxed_in": "r²SCAN", "starting_structure": "a guess, made by putting other elements into a known structure and scaling its cell"}, "values": {"magnetic_order": "ferromagnetic", "kind_of_order_is_decided_in_this_method": true, "net_moment_μB_per_formula_unit": 3.51, "magnetisation_T": 0.29, "site_moments_μB": {"La2": -0.1, "Mn": 3.68, "Ge1": -0.04, "Ge2": -0.06}, "spin_polarisation_at_fermi_level_percent": 5, "list_of_orders": [{"order": "parallel spins", "energy_meV_per_magnetic_atom": 0}, {"order": "spins opposed in none of the Mn–Mn pairs at 4.38 Å and half at 7.41 Å", "energy_meV_per_magnetic_atom": 22}, {"order": "spins opposed in none of the Mn–Mn pairs at 4.38 Å and all at 7.41 Å", "energy_meV_per_magnetic_atom": 31}, {"order": "spins opposed in half of the Mn–Mn pairs at 4.38 Å and all at 7.41 Å", "energy_meV_per_magnetic_atom": 74}, {"order": "spins opposed in all of the Mn–Mn pairs at 4.38 Å and none at 7.41 Å", "energy_meV_per_magnetic_atom": 109}]}, "ground_state": {"method": "r²SCAN", "program": "dft", "energy_above_hull_meV_per_atom": 68}, "notes_on_the_results": {"notes": ["By their coarse meshes of k-points, the list's energies can be several meV off.", "This is the lowest state found from nine collinear starts. The list's distances and energies, per Mn, are from rougher runs with fewer k-points, on the structure relaxed from parallel spins. With the two compared states relaxed and with the full k-points, the best other state of short period (spins opposed in none of the pairs at 4.38 Å and all at 7.41 Å) lies 26 meV per Mn higher. An order that turns over less often, as with two layers up and two down, or unevenly, as with one spin in four, lies closer to parallel spins, at +22 meV per Mn with the full k-points, but isn't counted as the best other state. The list leaves out further states, from +76 up."]}}